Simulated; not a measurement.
{"formula": "Lu(IO3)F2", "space_group": "C2", "property": "Bader charges", "method": {"name": "r²SCAN, with Bader's analysis of the density", "program": "our DFT code", "known_error": "In our tests on over 100 crystals, our DFT code's and VASP's mean charges of an element differed by 0.01 e in the median, and by about 0.3 e at most, in perchlorates, where our DFT code's match a calculation with all the electrons."}, "notes": ["A Bader charge is not an oxidation state: in a salt it's usually smaller, and in an alloy it also counts how the atoms share the space.", "Our own script averages the atoms' charges, and gives any maximum of the density on a bond between two like atoms of a non-metal or metalloid to those atoms.", "The values leave out spin–orbit coupling.", "The remaining notes are on the crystal's structure and ground state.", "The gap in r²SCAN is typically 20 to 30% too narrow, by our tests.", "With spin–orbit coupling a gap in r²SCAN is usually too narrow, so it needn't be nearer the real one than the gap without."], "structure": {"cell": {"a": 12.259, "b": 5.258, "c": 5.794, "beta": 101.26}, "sites": [["Lu", "4c", 0.1128, 0, 0.3415], ["I", "4c", 0.1325, 0.462, 0.8621], ["O", "4c", 0.0821, 0.1832, 0.6838], ["O", "4c", 0.1043, 0.3691, 0.1456], ["O", "4c", 0.2208, 0.8762, 0.0862], ["F", "2a", 0, 0.868, 0], ["F", "2b", 0, 0.7564, 0.5], ["F", "4c", 0.22, 0.6936, 0.5346]], "relaxed_in": "r²SCAN", "starting_structure": "a guess, made by putting other elements into another crystal's structure, and relaxing or resizing it with learned potentials"}, "values": {"mean_charges_e": {"Lu": 2.36, "I": 2.8, "O": -1.18, "F": -0.81}, "mean_basin_volumes_Å3": {"Lu": 11.5, "I": 14.4, "O": 13.4, "F": 12.8}}, "ground_state": {"method": "r²SCAN", "program": "our DFT code", "energy_above_hull_meV_per_atom": 3, "magnetic_order": "none"}, "run_times": {"this_property": ["Our DFT code, r²SCAN single point with Bader charges (14 atoms, 243 k-points): 13 s on 16 vCPUs (Intel Xeon)."]}}